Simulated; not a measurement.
{"formula": "NiPdBi2", "space_group": "P-3m1", "property": "plasma frequency and Fermi velocity", "method": {"name": "r²SCAN", "program": "The DFT code and BoltzTraP2 26.3.1", "known_error": "In our tests on 28 metals, its plasma frequencies missed the measured ones by 13% in the median and were mostly too high, most of all in the magnets Fe and FeSn, at 1.7 and 2.6 times the measured."}, "notes": ["BoltzTraP2 interpolated the bands from 290 irreducible k-points. The sums over the Fermi surface are at 300 K, without spin–orbit coupling. The plasma frequency is Drude's, unscreened. All electrons are taken to have one mean free path λ, which isn't calculated. Correlations that make electrons heavier are left out."], "values": {"plasma_frequency_eV": 6.32, "rms_fermi_velocity_1e5_m_per_s": 7.54, "resistivity_times_mean_free_path_1e-16_ohm_m2": 10.0, "lowest_plasma_frequency_eV": 5.58, "highest_plasma_frequency_eV": 6.65, "resistivity_times_mean_free_path_along_best_axis_1e-16_ohm_m2": 9.14, "resistivity_times_mean_free_path_along_worst_axis_1e-16_ohm_m2": 12.6}, "structure": {"cell": {"a": 4.187, "c": 5.517}, "sites": [["Ni", "1a", 0, 0, 0], ["Pd", "1b", 0, 0, 0.5], ["Bi", "2d", "1/3", "2/3", 0.2295]], "relaxed_in": "r²SCAN", "starting_structure": "a guess, made by putting other elements into another crystal's structure, and relaxing or resizing it with learned potentials"}, "ground_state": {"method": "r²SCAN", "program": "dft", "energy_above_hull_meV_per_atom": 30, "magnetic_order": "none"}, "notes_on_the_results": {"notes": ["The plasma frequency is 6.65 eV in the ab plane and 5.58 along c, with a root mean square of 6.32. On their own k-mesh, these sums have 0.56 states per eV and atom at the Fermi level.", "The resistivity times λ is 9.14 × 10⁻¹⁶ Ω m² in the ab plane and 12.6 along c, with a harmonic mean of 10.0."]}, "run_times": {"this_property": ["r²SCAN single point with band energies, 3 runs (4 atoms, 700 k-points): from 16 s (bands at 320 k-points) to 20 s (bands at 290 k-points) on 4 vCPUs (AMD EPYC), summing to 53 s.", "BoltzTraP2, band interpolation and Boltzmann transport, 2 runs (4 atoms, 4 bands): 9 s (290 irreducible k-points) and 11 s (101 irreducible k-points) on 4 vCPUs (AMD EPYC).", "Together these used 4.9 vCPU-minutes."]}}